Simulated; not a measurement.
{"series": "Pt clusters on bare NiAl(110)", "what_changes": "the number of atoms", "about": "These values are gathered from the members' own records, and the series may have further members that aren't given here. A pair of members is compared in the methods that have both. The methods disagree on it if two put it in opposite orders, each by more than any stated margin, and it's otherwise too close to tell if one is within that margin. Signs are counted likewise. A percentage is null where the mean size is within the margin. Agreement between methods doesn't show that they're right.", "quantities": [{"quantity": "heaped less flat, for the whole cluster (positive if flat is lower), in eV", "methods_and_checks": ["Slab DFT in our DFT code, on the lowest flat and heaped clusters that a search with learned potentials and DFT found. Each semilocal method relaxed those, and any hybrid's or VASP's values are single points. A positive binding is a gain. One that breaks or much stretches a bond of the slab counts as reacted, and is used only where no other was found, or where most clusters react. A cluster is heaped if an atom sits on top of others, or stands over 1.2 Å above one and clearly further from the slab, so an upright one counts. Any other is called flat, and can be tilted, puckered or even three-dimensional. Either may be a saddle. This method missed our own marks against measurements. In r²SCAN+rVV10, dimers' binding on metals had a median error of 47% (0.09 eV; always guessing the measured median gives 34%), too strong in 6 of 14, with the right sign in 10 of 11 changes over 0.1 eV. Lone atoms' binding, nearly all on metals, had a median error of 26% (0.53 eV; always guessing the measured median gives 15%), too strong in 21 of 26, with the right sign in 48 of 62 changes over 0.1 eV. Whether the flat cluster of six is the lower gave the observed wetting in 50 of 59 pairs, and wrongly said 'wets' in 9 and 'does not wet' in 0, while guessing that metals alone are wetted gets 50. No nitride, silica or passivated face was among these. The search can miss a form's lowest cluster, and the slab, its mesh or a sheet's cell can be too small. A search of twice the effort from another seed, on 25 random pairs whose surface mostly stays intact, ended over 0.1 eV lower for 8 of 129 structures and as much higher for 1 (by at most 1.2 eV, or 11% of that one's binding against free atoms). It found 6 forms that the first hadn't, and missed 3. With a denser mesh (and a metal one layer thicker) or a wider sheet, the binding per atom of 12 clusters of four against free atoms moved by at most 0.09 eV (2%). Heaped less flat moved by at most 0.11 eV (10% of its mean size), but for one case whose new search missed the lowest heap, by 2.0 eV."], "members": [{"member": "2 atoms", "r²SCAN+rVV10": 3.19, "RPBE": 2.65}, {"member": "3 atoms", "r²SCAN+rVV10": 2.14, "RPBE": 1.62}, {"member": "4 atoms", "note": "Its own record lists doubts.", "r²SCAN+rVV10": 1.37, "RPBE": 1.12}, {"member": "5 atoms", "note": "A reacted structure lies 0.7 eV lower in r²SCAN+rVV10. Its own record lists doubts.", "r²SCAN+rVV10": 1.19, "RPBE": 0.79}, {"member": "6 atoms", "note": "Its own record lists doubts.", "r²SCAN+rVV10": 0.77, "RPBE": 0.76}], "agreement": {"margin": 0.05, "RPBE against r²SCAN+rVV10": {"on_each_member's_sign": {"agree": 5, "disagree": 0}, "on_each_pair's_order": {"agree": 9, "disagree": 0, "too_close_to_tell": 1}, "mean_difference": -0.344, "mean_absolute_difference_as_percent_of_the_mean_size": 19.9, "mean_absolute_difference_in_changes_between_members_as_percent_of_their_mean_size": 23.0}}}, {"quantity": "binding of the last atom, against a lone adatom, in eV", "methods_and_checks": ["Slab DFT in our DFT code, on the lowest flat and heaped clusters that a search with learned potentials and DFT found. Each semilocal method relaxed those, and any hybrid's or VASP's values are single points. A positive binding is a gain. One that breaks or much stretches a bond of the slab counts as reacted, and is used only where no other was found, or where most clusters react. A cluster is heaped if an atom sits on top of others, or stands over 1.2 Å above one and clearly further from the slab, so an upright one counts. Any other is called flat, and can be tilted, puckered or even three-dimensional. Either may be a saddle. This method missed our own marks against measurements. In r²SCAN+rVV10, dimers' binding on metals had a median error of 47% (0.09 eV; always guessing the measured median gives 34%), too strong in 6 of 14, with the right sign in 10 of 11 changes over 0.1 eV. Lone atoms' binding, nearly all on metals, had a median error of 26% (0.53 eV; always guessing the measured median gives 15%), too strong in 21 of 26, with the right sign in 48 of 62 changes over 0.1 eV. Whether the flat cluster of six is the lower gave the observed wetting in 50 of 59 pairs, and wrongly said 'wets' in 9 and 'does not wet' in 0, while guessing that metals alone are wetted gets 50. No nitride, silica or passivated face was among these. The search can miss a form's lowest cluster, and the slab, its mesh or a sheet's cell can be too small. A search of twice the effort from another seed, on 25 random pairs whose surface mostly stays intact, ended over 0.1 eV lower for 8 of 129 structures and as much higher for 1 (by at most 1.2 eV, or 11% of that one's binding against free atoms). It found 6 forms that the first hadn't, and missed 3. With a denser mesh (and a metal one layer thicker) or a wider sheet, the binding per atom of 12 clusters of four against free atoms moved by at most 0.09 eV (2%). Heaped less flat moved by at most 0.11 eV (10% of its mean size), but for one case whose new search missed the lowest heap, by 2.0 eV."], "members": [{"member": "2 atoms", "r²SCAN+rVV10": 0.17, "RPBE": 0.16}, {"member": "3 atoms", "r²SCAN+rVV10": 0.33, "RPBE": 0.14}, {"member": "4 atoms", "note": "Its own record lists doubts.", "r²SCAN+rVV10": 0.21, "RPBE": 0.22}, {"member": "5 atoms", "note": "A reacted structure lies 0.7 eV lower in r²SCAN+rVV10. Its own record lists doubts.", "r²SCAN+rVV10": 0.38, "RPBE": 0.16}, {"member": "6 atoms", "note": "Its own record lists doubts.", "r²SCAN+rVV10": 0.34, "RPBE": 0.21}], "agreement": {"margin": 0.05, "RPBE against r²SCAN+rVV10": {"on_each_member's_sign": {"agree": 5, "disagree": 0}, "on_each_pair's_order": {"agree": 0, "disagree": 2, "too_close_to_tell": 8}, "mean_difference": -0.108, "mean_absolute_difference_as_percent_of_the_mean_size": 39.2, "mean_absolute_difference_in_changes_between_members_as_percent_of_their_mean_size": 116.4}}}, {"quantity": "energy per atom over the bulk metal, in eV", "methods_and_checks": ["Slab DFT in our DFT code, on the lowest flat and heaped clusters that a search with learned potentials and DFT found. Each semilocal method relaxed those, and any hybrid's or VASP's values are single points. A positive binding is a gain. One that breaks or much stretches a bond of the slab counts as reacted, and is used only where no other was found, or where most clusters react. A cluster is heaped if an atom sits on top of others, or stands over 1.2 Å above one and clearly further from the slab, so an upright one counts. Any other is called flat, and can be tilted, puckered or even three-dimensional. Either may be a saddle. This method missed our own marks against measurements. In r²SCAN+rVV10, dimers' binding on metals had a median error of 47% (0.09 eV; always guessing the measured median gives 34%), too strong in 6 of 14, with the right sign in 10 of 11 changes over 0.1 eV. Lone atoms' binding, nearly all on metals, had a median error of 26% (0.53 eV; always guessing the measured median gives 15%), too strong in 21 of 26, with the right sign in 48 of 62 changes over 0.1 eV. Whether the flat cluster of six is the lower gave the observed wetting in 50 of 59 pairs, and wrongly said 'wets' in 9 and 'does not wet' in 0, while guessing that metals alone are wetted gets 50. No nitride, silica or passivated face was among these. The search can miss a form's lowest cluster, and the slab, its mesh or a sheet's cell can be too small. A search of twice the effort from another seed, on 25 random pairs whose surface mostly stays intact, ended over 0.1 eV lower for 8 of 129 structures and as much higher for 1 (by at most 1.2 eV, or 11% of that one's binding against free atoms). It found 6 forms that the first hadn't, and missed 3. With a denser mesh (and a metal one layer thicker) or a wider sheet, the binding per atom of 12 clusters of four against free atoms moved by at most 0.09 eV (2%). Heaped less flat moved by at most 0.11 eV (10% of its mean size), but for one case whose new search missed the lowest heap, by 2.0 eV."], "members": [{"member": "2 atoms", "r²SCAN+rVV10": 0.33, "RPBE": 0.02}, {"member": "3 atoms", "r²SCAN+rVV10": 0.25, "RPBE": 0.0}, {"member": "4 atoms", "note": "Its own record lists doubts.", "r²SCAN+rVV10": 0.24, "RPBE": -0.03}, {"member": "5 atoms", "note": "A reacted structure lies 0.7 eV lower in r²SCAN+rVV10. Its own record lists doubts.", "r²SCAN+rVV10": 0.2, "RPBE": -0.03}, {"member": "6 atoms", "note": "Its own record lists doubts.", "r²SCAN+rVV10": 0.17, "RPBE": -0.05}], "agreement": {"margin": 0.04, "RPBE against r²SCAN+rVV10": {"on_each_member's_sign": {"agree": 0, "disagree": 1, "too_close_to_tell": 4}, "on_each_pair's_order": {"agree": 4, "disagree": 0, "too_close_to_tell": 6}, "mean_difference": -0.256, "mean_absolute_difference_as_percent_of_the_mean_size": 107.6, "mean_absolute_difference_in_changes_between_members_as_percent_of_their_mean_size": 59.5}}}]}